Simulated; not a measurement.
{"material": "Fm-3m ScSe(100) on P-4m2 InGaSb₂(001) [zincblende (100)]", "family": "metals on semiconductors and insulators", "design": {"substrate": "InGaSb2", "film": "ScSe", "fit": 1}, "method": "One abrupt interface between two stoichiometric slabs in vacuum, at 0 K, with the film strained to the substrate. Indices are on the axes of each space group's standard setting. Each crystal was relaxed beforehand in r²SCAN+rVV10 in VASP. The learned potential PET-MAD ranked its faces and endings, and with D3 chose the arrangement, and but for magnetic metals and some other magnets set the film's thinning and inner displacements and each slab's far face, which DFT holds as they are. r²SCAN+rVV10 in our DFT code (PAW, 480 eV, dipole correction) relaxed up to 6 Å on each side of the interface, and the same atoms of each slab alone, for up to three pairs of endings. The values are those of the pair with the highest work of separation less the cost of its two cuts, which is the potential's less what the bare slabs gain in DFT. Band edges are those of the unstrained bulk crystals in HSE06, plus any spin–orbit shift from r²SCAN in VASP, lined up by the atoms' potentials in each slab's middle, and followed to the interface along any field there.", "check_against_measurements": {"summary": "The barriers were compared with published measurements on 249 pairs, whatever face was measured and with a pair's two barriers related by its measured gap, and were 0.45 eV off for electrons and 0.53 for holes (root mean square), with the largest misses on wide gaps. Their differences between two substrates under one metal beat predicting none, though for electrons only narrowly without the gaps of over 5 eV, but those between two metals on one substrate didn't: they were 0.44 eV off against 0.38, though 70% of those measured at 0.2 eV or more had the right sign. The works were compared with those of 62 pairs, mostly from liquid drops on ceramics or glass and then raised by 28% (the median by which the solid metals' calculated surface energies exceed their liquids' measured surface tensions), and were 0.76 J/m² too high on average, most of all on nitrides, SiC and diamond, and their differences were worse than predicting none (1.04 against 0.54 J/m²). The dipole is unchecked. Where two metals' barriers were calculated to differ by 0.65 eV or more, the measured difference was typically a third of that, so a ranking of metals is the calculation's, and may not hold in real contacts. The 25 electron barriers that were calculated at 0.6 eV or less, with 1.5 eV or more for holes, were 0.5 eV too low on average. About a fifth of the library was added after this comparison: most of its magnets, ordered alloys and semimetals, every crystal of over 24 atoms, and those with Pr, Nd or a noble gas. Eleven electron barriers with those metals, seven of them Cr's, were then 0.77 eV off, or 0.43 without Cr on BN, which was 2.2 eV too low. Three more were stopped unfinished.", "properties": {"electron barrier": {"bar": "missed, with an error in a change of substrate of 0.63 eV, against a bar of 0.40 and 1.31 for predicting no change", "least_change_taken_as_resolved": "0.65 eV"}, "hole barrier": {"bar": "missed, with an error in a change of substrate of 0.80 eV, against a bar of 0.40 and 1.71 for predicting no change", "least_change_taken_as_resolved": "0.8 eV"}}, "failed": {"a barrier's change between two metals on one substrate": "an error of 0.44 eV, against a bar of 0.40 and 0.38 for predicting no change", "work of separation": "an error in a change of 1.04 J/m², against a bar of 0.45 and 0.54 for predicting no change"}}, "warnings": ["Under this face, InGaSb₂'s ordered cell has planes with unlike shares of In and Ga, where a random alloy's are alike. So its bare levels and the values belong to this ordering and ending, and needn't be the alloy's.", "InGaSb₂ is a small ordered cell, which stands for a crystal whose mixed atoms are usually disordered. Its gap and band edges may differ from a random one's by a few tenths of an eV.", "Nothing tests how far the two crystals would react in time, or whether this interface could be grown. Other faces, endings or oxygen contents can give very different values."], "caution": "Some of these results are doubtful; see the notes after them.", "substrate": {"formula": "InGaSb2", "space_group": "P-4m2", "lattice_lengths_A": [4.445, 4.445, 6.388], "face": "(001)", "cells_in_the_ending": 2, "outer_planes_before_relaxing": "Ga, Sb₂ at 1.5 Å", "on_the_relaxed_bare_face": "each element's outermost atom lies at a depth of 0.0 Å for Sb, 0.0 Å for Ga and 1.8 Å for In", "hse06_gap_eV": 0.11, "r2scan_rvv10_gap_without_spin_orbit_coupling_eV": 0.06, "spin_orbit_coupling_included": true, "bare_ionisation_energy_eV": 4.36, "bare_electron_affinity_eV": 4.25}, "film": {"formula": "ScSe", "space_group": "Fm-3m", "lattice_lengths_A": [5.454, 5.454, 5.454], "face": "(100)", "cells_in_the_ending": 1, "outer_planes_before_relaxing": "ScSe, ScSe at 2.7 Å", "on_the_relaxed_bare_face": "each element's outermost atom lies at a depth of 0.0 Å for Se and 0.4 Å for Sc", "note": "The lattice lengths are the unstrained crystal's, and the bare levels the strained film's.", "bare_work_function_eV": 2.92}, "fit": "5 cells of ScSe(100) on 4 of InGaSb₂(001), with [031] along [010], in 79.0 Å² and 114 atoms; the film is strained by +3.1% and +3.1% in the plane and −0.8% along its normal", "values": {"electron_barrier_eV": -0.03, "hole_barrier_eV": 0.15, "work_of_separation_J_per_m2": 0.83, "shortest_distance_across_A": 2.77, "interface_dipole_eV": -1.29}, "standard_errors": {"work_of_separation_J_per_m2": 0.01, "electron_barrier_eV": 0.23, "hole_barrier_eV": 0.23, "interface_dipole_eV": 0.2, "shortest_distance_across_A": 0.08}, "definitions": {"electron_barrier_eV": "The substrate's conduction edge less the Fermi level.", "hole_barrier_eV": "The Fermi level less the substrate's valence edge.", "work_of_separation_J_per_m2": "The energy to part the interface into two relaxed slabs, with the film still strained.", "shortest_distance_across_A": "The shortest distance between an atom of the substrate and one of the film.", "interface_dipole_eV": "How far joining raises the film's levels against the substrate's, from where a common vacuum level puts them.", "standard_errors": "Rough allowances for tied endings, a field in a slab, charge in r²SCAN's bands or a semimetal's gap on the k-mesh. They aren't statistical, and leave out the method's own error."}, "search": ["the learned potential PET-MAD, with D3's dispersion, relaxed 32 placings of 2 pairs of endings, and has a work of separation of 0.82 J/m² for this one", "InGaSb₂(001) is made neutral by a partly filled outer plane, and ends, before relaxing and in 2 cells of its face, in Ga, Sb₂ at 1.5 Å", "ScSe ends, before relaxing and in one cell of its face, in ScSe, ScSe at 2.7 Å", "InGaSb₂'s indices are on its ordered cell's axes, and its (001) is the (100) face of its parent zincblende"], "other_endings": ["in the same DFT with InGaSb₂ ending in In, Sb₂ at 1.7 Å, which ranks 0.02 J/m² behind: electron barrier 0.20 eV, hole barrier −0.09 eV, dipole −1.34 eV and work of separation 0.84 J/m², with a bare ionisation energy of 4.17 eV for InGaSb₂ and Sc–Sb nearest across (its joined cell's furthest atom, of In, moved 2.19 Å; less sure, for charge in r²SCAN's own bands, a negative barrier, a rearranged joined cell and a rearranged bare slab)", "another pair of endings ties with the first, in this ranking or in the potential's alone, so its values could have come first"], "bonding": "shortest distance across 2.77 Å (Sc–Ga, the film's atom first); contacts within 1.17 times their covalent radii and 0.7 Å of both atoms' shortest: Sc–Ga 3.8 per nm² at 2.77–2.91 Å, Sc–Sb 6.3 per nm² at 2.94–3.31 Å", "structure": {"cell_A": [[0.0, 8.889, 0.0], [-8.889, 0.0, 0.0], [0.0, 0.0, 50.4]], "symbols": "Ga Sb Sb In In Sb Sb Ga Ga Sb Sb In In Sb Sb Ga Ga Sb Sb In In Sb Sb Ga Ga Sb Sb In In Sb Sb Ga Ga Sb Sb In In Sb Sb Ga Ga Sb Sb In In Sb Sb Ga Ga Sb Sb In In Sb Sb Ga Ga Sb Sb In In Sb Sb Ga Sc Se Sc Se Sc Se Sc Se Sc Se Sc Se Sc Se Sc Se Sc Se Sc Se Sc Se Sc Se Sc Se Sc Se Sc Se Sc Se Sc Se Sc Se Sc Se Sc Se Sc Se Sc Se Sc Se Sc Se Sc Se", "substrate_atoms": 64, "positions_from_the_learned_potential_A": [[-2.22, 6.67, 6.9], [-6.67, 4.73, 6.91], [-2.22, 4.17, 6.91], [-8.89, 0.0, 8.69], [-0.0, 4.45, 8.7], [-0.0, 6.67, 10.43], [-8.88, 2.23, 10.43], [-2.22, 6.67, 11.89], [-2.22, 2.22, 11.89], [-6.67, 4.44, 13.38], [-2.22, 4.44, 13.38], [0.0, 0.0, 15.09], [0.0, 4.44, 15.09], [0.0, 6.67, 16.8], [0.0, 2.22, 16.8], [-2.22, 6.67, 18.28], [-2.22, 2.22, 18.28], [-6.67, 4.44, 19.77], [-2.22, 4.44, 19.77], [0.0, 0.0, 21.48], [0.0, 4.44, 21.48], [0.0, 6.67, 23.18], [0.0, 2.22, 23.18], [-2.22, 6.67, 24.67], [-2.22, 2.22, 24.67], [-6.75, 4.45, 26.12], [-2.25, 4.43, 26.17], [-8.85, 8.82, 27.91], [-0.04, 4.29, 27.91], [-8.77, 6.52, 29.6], [-0.05, 2.08, 29.75], [-2.53, 3.29, 30.34], [-6.67, 2.22, 6.9], [-2.22, 0.28, 6.91], [-6.66, 8.61, 6.91], [-4.44, 4.45, 8.69], [-4.44, 0.0, 8.7], [-4.45, 2.23, 10.43], [-4.44, 6.67, 10.43], [-6.67, 2.22, 11.89], [-6.67, 6.67, 11.89], [-2.22, 0.0, 13.38], [-6.67, 0.0, 13.38], [-4.44, 4.44, 15.09], [-4.44, 0.0, 15.09], [-4.44, 2.22, 16.8], [-4.44, 6.67, 16.8], [-6.67, 2.22, 18.28], [-6.67, 6.67, 18.28], [-2.22, 0.0, 19.77], [-6.67, 0.0, 19.77], [-4.44, 4.44, 21.48], [-4.44, 0.0, 21.48], [-4.44, 2.22, 23.18], [-4.44, 6.67, 23.18], [-6.67, 2.22, 24.67], [-6.67, 6.67, 24.67], [-2.16, 0.01, 26.14], [-6.65, 8.87, 26.15], [-4.55, 4.53, 27.81], [-4.39, 8.88, 27.82], [-4.85, 2.26, 29.45], [-3.72, 6.68, 29.55], [-6.24, 7.03, 30.27], [-2.72, 4.85, 43.19], [-0.05, 3.96, 43.5], [-0.05, 3.96, 40.74], [-2.73, 4.85, 40.63], [-2.73, 4.85, 38.0], [-0.06, 3.97, 38.0], [-0.03, 3.99, 35.35], [-2.73, 4.87, 35.25], [-2.72, 5.01, 32.48], [-0.06, 4.07, 32.7], [-8.05, 6.63, 43.19], [-5.39, 5.74, 43.5], [-5.39, 5.74, 40.74], [-8.06, 6.63, 40.63], [-8.06, 6.63, 38.0], [-5.39, 5.74, 38.0], [-5.42, 5.71, 35.32], [-8.06, 6.67, 35.26], [-8.06, 6.73, 32.45], [-5.48, 5.44, 32.63], [-0.94, 1.29, 43.19], [-7.17, 0.4, 43.5], [-7.17, 0.4, 40.74], [-0.95, 1.29, 40.63], [-0.95, 1.3, 38.0], [-7.17, 0.41, 38.0], [-7.16, 0.45, 35.35], [-0.93, 1.33, 35.3], [-0.92, 1.41, 32.6], [-7.19, 0.47, 32.68], [-6.28, 3.07, 43.19], [-3.61, 2.18, 43.5], [-3.61, 2.18, 40.74], [-6.28, 3.07, 40.63], [-6.28, 3.08, 38.0], [-3.62, 2.19, 38.0], [-3.59, 2.16, 35.34], [-6.27, 3.06, 35.28], [-6.63, 2.89, 31.69], [-3.59, 2.09, 32.71], [-4.5, 8.41, 43.19], [-1.83, 7.52, 43.5], [-1.83, 7.52, 40.74], [-4.5, 8.4, 40.63], [-4.5, 8.41, 38.0], [-1.84, 7.52, 38.0], [-1.85, 7.56, 35.32], [-4.53, 8.37, 35.21], [-4.65, 8.13, 32.23], [-1.86, 7.64, 32.65]], "relaxed_positions_A": [[-2.22, 6.67, 6.9], [-6.67, 4.73, 6.91], [-2.22, 4.17, 6.91], [-8.89, 0.0, 8.69], [0.0, 4.45, 8.7], [-0.0, 6.67, 10.43], [-8.88, 2.23, 10.43], [-2.22, 6.67, 11.89], [-2.22, 2.22, 11.89], [-6.67, 4.44, 13.38], [-2.22, 4.44, 13.38], [0.0, 0.0, 15.09], [0.0, 4.44, 15.09], [0.0, 6.67, 16.8], [0.0, 2.22, 16.8], [-2.22, 6.67, 18.28], [-2.22, 2.22, 18.28], [-6.67, 4.44, 19.77], [-2.22, 4.44, 19.77], [0.0, 0.0, 21.48], [0.0, 4.44, 21.48], [0.0, 6.67, 23.18], [0.0, 2.22, 23.18], [-2.22, 6.67, 24.67], [-2.22, 2.22, 24.67], [-6.75, 4.46, 26.13], [-2.25, 4.44, 26.18], [-8.85, 8.86, 27.93], [-0.03, 4.36, 27.92], [-8.72, 6.59, 29.63], [-0.05, 2.13, 29.74], [-2.56, 3.26, 30.38], [-6.67, 2.22, 6.9], [-2.22, 0.28, 6.91], [-6.66, 8.61, 6.91], [-4.44, 4.45, 8.69], [-4.44, 0.0, 8.7], [-4.45, 2.23, 10.43], [-4.44, 6.67, 10.43], [-6.67, 2.22, 11.89], [-6.67, 6.67, 11.89], [-2.22, 0.0, 13.38], [-6.67, 0.0, 13.38], [-4.44, 4.44, 15.09], [-4.44, 0.0, 15.09], [-4.44, 2.22, 16.8], [-4.44, 6.67, 16.8], [-6.67, 2.22, 18.28], [-6.67, 6.67, 18.28], [-2.22, 0.0, 19.77], [-6.67, 0.0, 19.77], [-4.44, 4.44, 21.48], [-4.44, 0.0, 21.48], [-4.44, 2.22, 23.18], [-4.44, 6.67, 23.18], [-6.67, 2.22, 24.67], [-6.67, 6.67, 24.67], [-2.16, 0.01, 26.16], [-6.67, 8.88, 26.15], [-4.55, 4.59, 27.82], [-4.41, 8.9, 27.82], [-4.86, 2.29, 29.42], [-3.71, 6.73, 29.56], [-6.21, 7.06, 30.29], [-2.74, 4.81, 43.24], [-0.07, 3.92, 43.56], [-0.07, 3.92, 40.8], [-2.74, 4.81, 40.69], [-2.75, 4.82, 38.05], [-0.08, 3.93, 38.05], [-0.06, 3.96, 35.35], [-2.74, 4.84, 35.32], [-2.74, 4.92, 32.58], [-0.09, 4.03, 32.7], [-8.07, 6.59, 43.24], [-5.41, 5.7, 43.56], [-5.41, 5.7, 40.8], [-8.08, 6.59, 40.69], [-8.08, 6.6, 38.05], [-5.41, 5.71, 38.05], [-5.43, 5.69, 35.31], [-8.07, 6.63, 35.31], [-8.03, 6.67, 32.52], [-5.48, 5.4, 32.62], [-0.96, 1.26, 43.24], [-7.18, 0.37, 43.56], [-7.18, 0.37, 40.8], [-0.97, 1.26, 40.69], [-0.97, 1.26, 38.05], [-7.19, 0.37, 38.05], [-7.2, 0.38, 35.33], [-0.94, 1.31, 35.36], [-0.91, 1.32, 32.68], [-7.19, 0.45, 32.66], [-6.29, 3.04, 43.24], [-3.63, 2.15, 43.56], [-3.63, 2.15, 40.8], [-6.3, 3.04, 40.69], [-6.3, 3.04, 38.05], [-3.63, 2.15, 38.05], [-3.59, 2.14, 35.34], [-6.28, 3.03, 35.33], [-6.68, 2.88, 31.65], [-3.59, 2.05, 32.72], [-4.52, 8.37, 43.24], [-1.85, 7.48, 43.56], [-1.85, 7.48, 40.8], [-4.52, 8.37, 40.69], [-4.52, 8.37, 38.05], [-1.86, 7.49, 38.05], [-1.81, 7.56, 35.34], [-4.52, 8.35, 35.26], [-4.67, 8.11, 32.41], [-1.86, 7.57, 32.69]], "largest_force_eV_per_A": 0.039}, "notes_on_the_results": {"known_limit": "Against measurements of liquid metals on crystals with a gap, this method's works of separation did worse than predicting no change. They are those of ideal, clean faces, and can be many times the measured ones, above all on diamond, SiC and nitrides. ", "warnings": ["InGaSb₂'s bare levels, and so the dipole, are those of its partly filled plane, and may be far from a real surface's. So may the line-up, where the crystals hardly bond.", "r²SCAN inverts InGaSb₂'s bands, at least with spin–orbit coupling, so its shifts are those of its p and s levels at Γ, which were told apart once beforehand. Its edges are less sure for that.", "The Fermi level has reached r²SCAN's own conduction band, whose carriers hold it back, so the barriers are less sure. The edges are read just behind the relaxed atoms.", "A negative barrier's size isn't reliable, since the edges were corrected after the charge had settled, and the k-mesh misses the band's extremum. It means that there is little or no barrier, and that the other is about the gap.", "The joined cell has rearranged, moving an atom of Ga in InGaSb₂ by 1.3 Å, and another search could end elsewhere.", "Alone, the slab of InGaSb₂ has rearranged, moving an atom of Ga by 1.4 Å. Its bare levels are that slab's, and the work is measured against it."]}, "run_times": ["structure search with the learned potential PET-MAD and D3 (114 atoms): 291 s on 16 vCPUs (AMD EPYC).", "r²SCAN+rVV10 potentials and edges of a bulk crystal in our DFT code (4 atoms): 4 s on 16 vCPUs (AMD EPYC).", "HSE06 band edges of a bulk crystal in our DFT code (4 atoms): 6 s on 16 vCPUs (AMD EPYC).", "r²SCAN+rVV10 relaxation of a slab in our DFT code, 5 runs (50 to 114 atoms): 71 to 267 s each on 16 vCPUs (Intel Xeon).", "r²SCAN+rVV10 single point of a slab in our DFT code, 5 runs (50 to 114 atoms): 52 to 842 s each on 16 vCPUs (AMD EPYC, Intel Xeon)."]}